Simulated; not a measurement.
{"formula": "Sr2Zn2Sb2O", "space_group": "P6_3/mmc", "property": "lattice thermal conductivity", "of": {"temperature_K": 300}, "method": {"name": "the phonons' Boltzmann equation with three-phonon, four-phonon and isotope scattering, and wave-like tunnelling between branches, on forces from r²SCAN", "program": "The DFT code, phono3py 4.13 and FourPhonon 1.3, with our own scripts for the force constants", "known_error": "In our test of r²SCAN near 300 K on 44 crystals that are bonded in three dimensions, it lay typically 13% above single crystals' measured values and 50% above polycrystals', and one in ten was off by a factor of 2."}, "notes": ["The crystal is taken as perfectly ordered, and any mixing of its elements on one kind of site, as in a solid solution, would usually lower the conductivity, and greatly if their masses differ widely.", "The conductivity is a mean over directions, for the perfect lattice as it is at 0 K, whether or not that survives to this temperature.", "The force constants were fitted to the forces in 56 randomly displaced supercells, with Born charges found by perturbation theory with r²SCAN.", "The strongest bonds set the cubic forces' share, which says little of a loosely held atom.", "The carriers' medians are weighted by the heat that each mode carries, and that of the free path needn't be the product of the other two. These medians follow whichever modes still carry the heat, so more scattering can raise them.", "Branches are counted from the lowest at each wavevector.", "The phonons' mesh has 507 wavevectors, and a listed mode's share of the heat is that of all its equivalent wavevectors together. The modes nearest Γ also stand for the longer waves that the mesh misses, so their shares, and those of the lowest frequencies, depend on the mesh.", "Tunnelling between branches is in the conductivity, and is left out of the shares of the heat and of the medians.", "An element's sites are numbered in the order in which the structure lists them.", "Wavevectors q are in the reciprocal axes of the conventional cell.", "The values leave out spin–orbit coupling.", "The remaining notes are on the crystal's structure and ground state.", "The gap of an oxide of Zn, Cd, In or tetravalent Sn in r²SCAN is often half the real one.", "With spin–orbit coupling a gap in r²SCAN is usually too narrow, so it needn't be nearer the real one than the gap without."], "structure": {"cell": {"a": 4.458, "c": 19.675}, "sites": [["Sr", "2a", 0, 0, 0], ["Sr", "2b", 0, 0, 0.25], ["Zn", "4f", "1/3", "2/3", 0.1478], ["Sb", "4f", "1/3", "2/3", 0.6098], ["O", "2c", "1/3", "2/3", 0.25]], "relaxed_in": "r²SCAN", "starting_structure": "a guess, made by putting other elements into another crystal's structure, and relaxing or resizing it with learned potentials"}, "values": {"conductivity_W_per_m_K": 3.5, "conductivity_by_axis_W_per_m_K": {"a": 3.9, "b": 3.9, "c": 2.8}, "isotopically_pure_conductivity_W_per_m_K": 3.5, "conductivity_in_100_nm_grains_W_per_m_K": 2.7, "conductivity_by_axis_within_one_100_nm_grain_W_per_m_K": {"a": 3.0, "b": 3.0, "c": 2.1}, "frequency_below_which_heat_is_carried_in_100_nm_grains_cm-1": {"50%": 65, "90%": 123}, "percent_of_heat_by_the_lowest_three_branches_in_100_nm_grains": 33, "lattice_thermal_diffusivity_mm2_per_s": 2.2, "isochoric_heat_capacity_MJ_per_m3_K": 1.62, "heat_carriers": {"median_free_path_nm": 16, "median_speed_km_per_s": 1.8, "median_lifetime_ps": 9.8, "percent_of_heat_capacity_that_carries_half_the_heat": 3.6}, "frequency_below_which_heat_is_carried_cm-1": {"50%": 57, "90%": 114}, "percent_of_heat_by_frequency_cm-1": {"0 to 20": 6, "20 to 40": 28, "40 to 60": 19, "60 to 80": 20, "80 to 100": 13, "100 to 120": 6, "120 to 140": 3, "140 to 160": 3, "over 160": 3}, "percent_of_heat_by_branch": {"1": 16, "2": 11, "3": 16, "4": 5, "5": 9, "6": 5, "7 to 42": 38}, "modes_that_carry_the_most_heat": [{"branch": 3, "at": "q = (1/13, 0, 0)", "equivalent_wavevectors": 6, "frequency_cm-1": 28, "speed_km_per_s": 4.2, "lifetime_ps": 44, "percent_of_heat": 6.2}, {"branch": 1, "at": "q = (1/13, 0, 1/3)", "equivalent_wavevectors": 12, "frequency_cm-1": 21, "speed_km_per_s": 2.2, "lifetime_ps": 56, "percent_of_heat": 3.9}, {"branch": 1, "at": "q = (1/13, 0, 0)", "equivalent_wavevectors": 6, "frequency_cm-1": 15, "speed_km_per_s": 2.1, "lifetime_ps": 100, "percent_of_heat": 3.8}, {"branch": 5, "at": "q = (1/13, 0, 1/3)", "equivalent_wavevectors": 12, "frequency_cm-1": 36, "speed_km_per_s": 4.0, "lifetime_ps": 15, "percent_of_heat": 3.2}, {"branch": 3, "at": "q = (0, 0, 1/3)", "equivalent_wavevectors": 2, "frequency_cm-1": 22, "speed_km_per_s": 3.8, "lifetime_ps": 60, "percent_of_heat": 2.4}, {"branch": 2, "at": "q = (1/13, 0, 1/3)", "equivalent_wavevectors": 12, "frequency_cm-1": 21, "speed_km_per_s": 2.3, "lifetime_ps": 26, "percent_of_heat": 2.0}, {"branch": 5, "at": "q = (1/13, 1/13, 1/3)", "equivalent_wavevectors": 12, "frequency_cm-1": 50, "speed_km_per_s": 2.7, "lifetime_ps": 15, "percent_of_heat": 1.2}, {"branch": 3, "at": "q = (1/13, 0, 1/3)", "equivalent_wavevectors": 12, "frequency_cm-1": 31, "speed_km_per_s": 2.2, "lifetime_ps": 24, "percent_of_heat": 1.2}], "heat_capacity_weighted_anharmonic_linewidth_percent_of_frequency": 1.9, "cubic_forces_at_classical_thermal_displacements_percent_of_harmonic": 22, "four_phonon_percent_of_heat_carrying_phonons_scattering": 10, "tunnelling_percent_of_conductivity": 6}, "ground_state": {"method": "r²SCAN", "program": "dft", "energy_above_hull_meV_per_atom": 0, "magnetic_order": "none"}, "notes_on_the_results": {"notes": ["The conductivity would be 13% higher without four-phonon scattering, and unchanged in the relaxation-time approximation.", "Our own correction for the longest sound waves, which phono3py's mesh samples poorly, gives 9% of the conductivity.", "The grains' walls are taken to scatter every phonon. The conductivity in grains includes 0.22 W/(m K) of tunnelling, which was calculated again with the walls' scattering added to the modes' widths. The values by axis within one grain include tunnelling.", "Tunnelling isn't calculated again for the mean values without four-phonon scattering and with one isotope of each element, but is held at 0.22 W/(m K).", "By the fitted force constants, the lowest optical mode at Γ is 39 cm⁻¹, moving the atoms mostly perpendicular to c, with 38% of its kinetic energy on Sb, 29% on Zn and 29% on Sr (29% on Sr2); and the lowest mode of the waves that double the cell, at A, is 22 cm⁻¹, moving the atoms mostly perpendicular to c, with 43% of its kinetic energy on Sb, 31% on Sr (16% on Sr2 and 14% on Sr1) and 24% on Zn. Under 40 cm⁻¹ the fit can be off by tens of cm⁻¹, and can hide a weak instability. A mode can be low because its atoms are heavy, so these shares needn't show which atom is held most loosely.", "A separate calculation of its harmonic spectrum, by frozen waves, found no imaginary mode at its own wavevectors."]}, "run_times": {"this_property": ["Drawing of randomly displaced supercells: 1 s on 4 vCPUs (Intel Xeon).", "r²SCAN single point, 60 runs: from 8 s (56 atoms, 4 k-points) to 78 s (70 atoms, 20 k-points) on 16 vCPUs (AMD EPYC), summing to 19 min.", "r²SCAN DFPT permittivity and Born charges with their ground state (14 atoms, 98 k-points, 507-point k-mesh for the density and further k-points of its own for the field's response): 3.0 min on 16 vCPUs (AMD EPYC).", "phono3py and FourPhonon, phonon Boltzmann transport with three-phonon scattering and randomly sampled four-phonon processes, after a fit of force constants to given forces (14 atoms, 507 three-phonon q-points): 1.7 min on 16 vCPUs (AMD EPYC).", "Together these used 6.5 vCPU-hours."]}}